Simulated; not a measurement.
{"series": "Paramagnetic defects on a site of C in 4H-SiC, at the charge -1", "what_changes": "what is there (a small v is a vacancy)", "about": "These values are gathered from the members' own records, and the series may have further members that aren't given here. A pair of members is compared in the methods that have both. The methods disagree on it if two put it in opposite orders, each by more than any stated margin, and it's otherwise too close to tell if one is within that margin. Signs are counted likewise. A percentage is null where the mean size is within the margin. Agreement between methods doesn't show that they're right.", "quantities": [{"quantity": "the principal hyperfine coupling of ¹³C, for the shell and along the axis where it's largest in HSE06, in MHz", "methods_and_checks": ["These are calculated by DFT in VASP, in HSE06, a dielectric-dependent PBE0, r²SCAN and PBEsol, all at HSE06's static structure, with no spin–orbit coupling. Even in the hybrids, a small isotropic part can be off by tens of per cent or more for that reason, as each record's tests on radicals show. Each cell has one k-point. For the same spin density a coupling goes as 1/S. Against measured couplings, HSE06's median error in size was 7% for nuclei other than transition-metal guests' own, which passed our check, and 39% for those, which missed it: d³ and d⁵ ions were too small, and the d⁷ and d⁸ ions of Co, Ni and Cu too large."], "members": [{"member": "Be_C, S = 1/2", "note": "on the quasi-cubic site of C", "HSE06": 44.6, "DD-PBE0": 42.3, "r²SCAN": 52.2, "PBEsol": 37.5}, {"member": "v_C, S = 1/2", "note": "on the quasi-cubic site of C", "HSE06": 50.6, "DD-PBE0": 49.0, "r²SCAN": 56.2, "PBEsol": 45.1}], "agreement": {"margin": 1.0, "all methods": {"on_each_member's_sign": {"agree": 2, "disagree": 0}, "on_each_pair's_order": {"agree": 1, "disagree": 0}}, "DD-PBE0 against HSE06": {"on_each_member's_sign": {"agree": 2, "disagree": 0}, "on_each_pair's_order": {"agree": 1, "disagree": 0}, "mean_difference": -1.95, "mean_absolute_difference_as_percent_of_the_mean_size": 4.1, "mean_absolute_difference_in_changes_between_members_as_percent_of_their_mean_size": 11.7}, "r²SCAN against HSE06": {"on_each_member's_sign": {"agree": 2, "disagree": 0}, "on_each_pair's_order": {"agree": 1, "disagree": 0}, "mean_difference": 6.6, "mean_absolute_difference_as_percent_of_the_mean_size": 13.9, "mean_absolute_difference_in_changes_between_members_as_percent_of_their_mean_size": 33.3}, "PBEsol against HSE06": {"on_each_member's_sign": {"agree": 2, "disagree": 0}, "on_each_pair's_order": {"agree": 1, "disagree": 0}, "mean_difference": -6.3, "mean_absolute_difference_as_percent_of_the_mean_size": 13.2, "mean_absolute_difference_in_changes_between_members_as_percent_of_their_mean_size": 26.7}}}, {"quantity": "the principal hyperfine coupling of ²⁹Si, for the shell and along the axis where it's largest in HSE06, in MHz", "methods_and_checks": ["These are calculated by DFT in VASP, in HSE06, a dielectric-dependent PBE0, r²SCAN and PBEsol, all at HSE06's static structure, with no spin–orbit coupling. Even in the hybrids, a small isotropic part can be off by tens of per cent or more for that reason, as each record's tests on radicals show. Each cell has one k-point. For the same spin density a coupling goes as 1/S. Against measured couplings, HSE06's median error in size was 7% for nuclei other than transition-metal guests' own, which passed our check, and 39% for those, which missed it: d³ and d⁵ ions were too small, and the d⁷ and d⁸ ions of Co, Ni and Cu too large."], "members": [{"member": "Be_C, S = 1/2", "note": "on the quasi-cubic site of C", "HSE06": -217.0, "DD-PBE0": -203.0, "r²SCAN": -214.0, "PBEsol": -178.0}, {"member": "v_C, S = 1/2", "note": "on the quasi-cubic site of C", "HSE06": -351.0, "DD-PBE0": -334.0, "r²SCAN": -363.0, "PBEsol": -301.0}], "agreement": {"margin": 1.0, "all methods": {"on_each_member's_sign": {"agree": 2, "disagree": 0}, "on_each_pair's_order": {"agree": 1, "disagree": 0}}, "DD-PBE0 against HSE06": {"on_each_member's_sign": {"agree": 2, "disagree": 0}, "on_each_pair's_order": {"agree": 1, "disagree": 0}, "mean_difference": 15.5, "mean_absolute_difference_as_percent_of_the_mean_size": 5.5, "mean_absolute_difference_in_changes_between_members_as_percent_of_their_mean_size": 2.2}, "r²SCAN against HSE06": {"on_each_member's_sign": {"agree": 2, "disagree": 0}, "on_each_pair's_order": {"agree": 1, "disagree": 0}, "mean_difference": -4.5, "mean_absolute_difference_as_percent_of_the_mean_size": 2.6, "mean_absolute_difference_in_changes_between_members_as_percent_of_their_mean_size": 11.2}, "PBEsol against HSE06": {"on_each_member's_sign": {"agree": 2, "disagree": 0}, "on_each_pair's_order": {"agree": 1, "disagree": 0}, "mean_difference": 44.5, "mean_absolute_difference_as_percent_of_the_mean_size": 15.7, "mean_absolute_difference_in_changes_between_members_as_percent_of_their_mean_size": 8.2}}}]}